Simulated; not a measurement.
{"material": "F-43m HfPdSn(110) on Pnma YAlO₃(001)", "family": "junctions of semiconductors and insulators", "design": {"substrate": "YAlO3", "film": "HfPdSn", "fit": 1}, "method": "One abrupt interface between two stoichiometric slabs in vacuum, at 0 K, with the film strained to the substrate. Indices are on the axes of each space group's standard setting. Each crystal was relaxed beforehand in r²SCAN+rVV10 in VASP. The learned potential PET-MAD ranked its faces and endings, and with D3 chose the arrangement, and but for magnetic metals and some other magnets set the film's thinning and inner displacements and each slab's far face, which DFT holds as they are. r²SCAN+rVV10 in our DFT code (PAW, 480 eV, dipole correction) relaxed up to 6 Å on each side of the interface, and the same atoms of each slab alone, for up to three pairs of endings. The values are those of the pair with the highest work of separation less the cost of its two cuts, which is the potential's less what the bare slabs gain in DFT. Band edges are those of the unstrained bulk crystals in HSE06, plus any spin–orbit shift from r²SCAN in VASP, lined up by the atoms' potentials in each slab's middle, and followed to the interface along any field there.", "check_against_measurements": {"summary": "The valence offsets were compared with published measurements on 103 pairs, whatever face was measured, and the conduction offsets on 40, many of them derived from measured gaps. They were 0.91 and 0.93 eV off (root mean square). Half of the valence offsets were within 0.38 eV, but 19 missed by over 1 eV, and the worst by 3.9 eV. Sorted afterwards, those with a face that is said to be made neutral by a partly filled plane, or with a warning of a field, did no better than predicting no change, and those with a gap of over 6 eV were about 1.2 eV off. The work and the dipole are unchecked. About a fifth of the library was added after this comparison: most of its magnets, ordered alloys and semimetals, every crystal of over 24 atoms, and those with Pr, Nd or a noble gas.", "properties": {"valence offset": {"bar": "missed, with a mean error in a change of 0.92 eV, against a bar of 0.35 and 1.76 for predicting no change", "least_change_taken_as_resolved": "0.95 eV"}, "conduction offset": {"bar": "missed, with a mean error in a change of 0.70 eV, against a bar of 0.35 and 1.42 for predicting no change", "least_change_taken_as_resolved": "0.95 eV"}}}, "known_limit": "Our DFT code often warns that a k-mesh, which is shifted off Γ, lacks the crystal's symmetry. For 107 bulk crystals with that warning, the HSE06 gaps were within 0.1 eV of VASP's. Its effect on the slabs is untested.", "warnings": ["Nothing tests how far the two crystals would react in time, or whether this interface could be grown. Other faces, endings or oxygen contents can give very different values."], "caution": "Some of these results are doubtful; see the notes after them.", "substrate": {"formula": "YAlO3", "space_group": "Pnma", "lattice_lengths_A": [5.308, 7.359, 5.168], "face": "(001)", "cells_in_the_ending": 1, "outer_planes_before_relaxing": "O, O at 0.5 Å, O at 1.1 Å, Y₂Al₂ at 1.5 Å (the cut goes through a plane of O₂, and leaves it partly filled, with O)", "on_the_relaxed_bare_face": "each element's outermost atom lies at a depth of 0.0 Å for O, 0.9 Å for Y and 1.0 Å for Al", "hse06_gap_eV": 7.36, "r2scan_rvv10_gap_without_spin_orbit_coupling_eV": 6.24, "spin_orbit_coupling_included": true, "bare_ionisation_energy_eV": 8.2, "bare_electron_affinity_eV": 0.84}, "film": {"formula": "HfPdSn", "space_group": "F-43m", "lattice_lengths_A": [6.301, 6.301, 6.301], "face": "(110)", "cells_in_the_ending": 1, "outer_planes_before_relaxing": "HfPdSn, HfPdSn at 2.2 Å", "on_the_relaxed_bare_face": "each element's outermost atom lies at a depth of 0.0 Å for Sn, 0.4 Å for Pd and 0.4 Å for Hf", "note": "The lattice lengths are the unstrained crystal's, and the bare levels the strained film's.", "hse06_gap_eV": 0.58, "r2scan_rvv10_gap_without_spin_orbit_coupling_eV": 0.48, "spin_orbit_coupling_included": true, "bare_ionisation_energy_eV": 4.69, "bare_electron_affinity_eV": 4.11}, "fit": "3 cells of HfPdSn(110) on 2 of YAlO₃(001), with [1-1-2] along [010], in 78.1 Å² and 230 atoms; the film is strained by −2.7% and −4.6% in the plane and +3.0% along its normal", "values": {"valence_offset_eV": 4.04, "conduction_offset_eV": -2.74, "work_of_separation_J_per_m2": 1.87, "shortest_distance_across_A": 2.03, "interface_dipole_eV": 0.53, "alignment": "straddling (type I), with the lower conduction edge in HfPdSn and the higher valence edge in HfPdSn"}, "standard_errors": {"work_of_separation_J_per_m2": 0.07, "valence_offset_eV": 0.13, "conduction_offset_eV": 0.13, "interface_dipole_eV": 0.13, "shortest_distance_across_A": 0.03}, "definitions": {"valence_offset_eV": "The film's valence edge less the substrate's.", "conduction_offset_eV": "The film's conduction edge less the substrate's.", "work_of_separation_J_per_m2": "The energy to part the interface into two relaxed slabs, with the film still strained.", "shortest_distance_across_A": "The shortest distance between an atom of the substrate and one of the film.", "interface_dipole_eV": "How far joining raises the film's levels against the substrate's, from where a common vacuum level puts them.", "standard_errors": "Rough allowances for tied endings, a field in a slab, charge in r²SCAN's bands or a semimetal's gap on the k-mesh. They aren't statistical, and leave out the method's own error."}, "search": ["the learned potential PET-MAD, with D3's dispersion, relaxed 48 placings of 2 pairs of endings, and has a work of separation of 1.67 J/m² for this one", "YAlO₃ ends, before relaxing and in one cell of its face, in O, O at 0.5 Å, O at 1.1 Å, Y₂Al₂ at 1.5 Å (the cut goes through a plane of O₂, and leaves it partly filled, with O)", "HfPdSn ends, before relaxing and in one cell of its face, in HfPdSn, HfPdSn at 2.2 Å"], "other_endings": ["in the same DFT with YAlO₃ ending in O₂, O at 0.6 Å, Y₂Al₂ at 1.1 Å, O at 1.5 Å, which ranks 0.01 J/m² behind: valence offset +3.78 eV, conduction offset −3.00 eV, dipole +0.79 eV and work of separation 1.72 J/m², with a bare ionisation energy of 7.68 eV for YAlO₃ and Hf–O nearest across (its joined cell's furthest atom, of O, moved 2.30 Å; less sure, for next to no gap in the joined cell, states deep in a bare slab's gap, a rearranged joined cell and the start of a reaction or of mixing)", "another pair of endings ties with the first, in this ranking or in the potential's alone, so its values could have come first"], "bonding": "shortest distance across 2.03 Å (Hf–O, the film's atom first); contacts within 1.17 times their covalent radii and 0.7 Å of both atoms' shortest: Hf–O 5.1 per nm² at 2.03–2.23 Å, Sn–O 2.6 per nm² at 2.16–2.20 Å, Pd–Al 1.3 per nm² at 2.62 Å, Pd–Y 3.8 per nm² at 3.12–3.65 Å, Sn–Y 1.3 per nm² at 3.55 Å", "structure": {"cell_A": [[0.0, 7.359, 0.0], [-10.616, 0.0, 0.0], [0.0, 0.0, 53.76]], "symbols": "O O O Y Al Al Y O O O O O O Y Al Al Y O O O O O O Y Al Al Y O O O O O O Y Al Al Y O O O O O O Y Al Al Y O O O O O O Y Al Al Y O O O O O O Y Al Al Y O O O O O O Y Al Al Y O O O O O O Y Al Al Y O O O O O O Y Al Al Y O O O O O O Y Al Al Y O O O O O O Y Al Al Y O O O O O O Y Al Al Y O O O O O O Y Al Al Y O O O Hf Pd Sn Hf Pd Sn Hf Pd Sn Hf Pd Sn Hf Pd Sn Hf Pd Sn Hf Pd Sn Hf Pd Sn Hf Pd Sn Hf Pd Sn Hf Pd Sn Hf Pd Sn Hf Pd Sn Hf Pd Sn Hf Pd Sn Hf Pd Sn Hf Pd Sn Hf Pd Sn Hf Pd Sn Hf Pd Sn Hf Pd Sn Hf Pd Sn Hf Pd Sn Hf Pd Sn Hf Pd Sn Hf Pd Sn Hf Pd Sn Hf Pd Sn Hf Pd Sn Hf Pd Sn", "substrate_atoms": 140, "positions_from_the_learned_potential_A": [[-1.92, 0.11, 6.63], [-3.6, 3.61, 6.72], [-5.16, 5.62, 7.23], [-2.55, 1.98, 7.62], [-5.67, 7.31, 7.66], [-5.12, 3.79, 7.7], [-2.85, 5.64, 7.56], [-0.11, 1.83, 7.83], [-1.51, 3.99, 8.59], [-1.44, 6.95, 9.02], [-4.22, 3.94, 9.29], [-4.11, 7.13, 9.05], [-2.74, 1.86, 9.85], [-0.21, 5.53, 10.22], [-2.65, 7.35, 10.29], [-2.65, 3.69, 10.29], [-5.06, 1.82, 10.27], [-2.56, 5.5, 10.74], [-1.08, 3.36, 11.31], [-1.12, 0.36, 11.41], [-3.74, 3.34, 11.82], [-3.79, 0.32, 11.76], [-5.2, 5.52, 12.44], [-2.38, 1.84, 12.81], [-5.31, 0.0, 12.87], [-5.31, 3.68, 12.87], [-2.93, 5.52, 12.93], [-0.11, 1.84, 13.3], [-1.56, 4.0, 13.94], [-1.56, 7.04, 13.94], [-4.21, 4.0, 14.39], [-4.21, 7.04, 14.39], [-2.77, 1.84, 15.02], [-0.28, 5.52, 15.39], [-2.65, 0.0, 15.45], [-2.65, 3.68, 15.45], [-5.03, 1.84, 15.51], [-2.54, 5.52, 15.88], [-1.1, 3.36, 16.52], [-1.1, 0.32, 16.52], [-3.75, 3.36, 16.97], [-3.75, 0.32, 16.97], [-5.2, 5.52, 17.61], [-2.38, 1.84, 17.98], [-5.31, 0.0, 18.04], [-5.31, 3.68, 18.04], [-2.93, 5.52, 18.1], [-0.11, 1.84, 18.47], [-1.55, 3.98, 19.07], [-1.53, 7.06, 19.12], [-4.22, 3.99, 19.56], [-4.21, 7.03, 19.52], [-2.76, 1.85, 20.17], [-0.27, 5.5, 20.56], [-2.66, 0.03, 20.59], [-2.64, 3.64, 20.59], [-5.08, 1.76, 20.71], [-2.54, 5.51, 20.9], [-1.01, 3.45, 21.62], [-1.16, 0.23, 21.8], [-3.74, 3.4, 22.16], [-3.83, 0.33, 21.98], [-5.07, 5.47, 22.84], [-2.75, 1.84, 23.5], [-5.17, 7.31, 23.28], [-5.39, 3.66, 23.03], [-2.78, 5.47, 23.04], [-0.48, 1.72, 23.8], [-1.79, 3.88, 24.0], [-3.43, 7.13, 24.28], [-7.22, 0.11, 6.63], [-8.91, 3.61, 6.72], [-10.47, 5.62, 7.23], [-7.86, 1.98, 7.62], [-0.36, 7.31, 7.66], [-10.42, 3.79, 7.7], [-8.16, 5.64, 7.56], [-5.42, 1.83, 7.83], [-6.82, 3.99, 8.59], [-6.75, 6.95, 9.02], [-9.53, 3.94, 9.29], [-9.42, 7.13, 9.05], [-8.05, 1.86, 9.85], [-5.52, 5.53, 10.22], [-7.96, 7.35, 10.29], [-7.95, 3.69, 10.29], [-10.36, 1.82, 10.27], [-7.87, 5.5, 10.74], [-6.38, 3.36, 11.31], [-6.43, 0.36, 11.41], [-9.05, 3.34, 11.82], [-9.1, 0.32, 11.76], [-10.51, 5.52, 12.44], [-7.69, 1.84, 12.81], [0.0, 0.0, 12.87], [0.0, 3.68, 12.87], [-8.24, 5.52, 12.93], [-5.42, 1.84, 13.3], [-6.86, 4.0, 13.94], [-6.86, 7.04, 13.94], [-9.52, 4.0, 14.39], [-9.52, 7.04, 14.39], [-8.07, 1.84, 15.02], [-5.58, 5.52, 15.39], [-7.96, 0.0, 15.45], [-7.96, 3.68, 15.45], [-10.34, 1.84, 15.51], [-7.85, 5.52, 15.88], [-6.41, 3.36, 16.52], [-6.41, 0.32, 16.52], [-9.06, 3.36, 16.97], [-9.06, 0.32, 16.97], [-10.51, 5.52, 17.61], [-7.69, 1.84, 17.98], [0.0, 0.0, 18.04], [0.0, 3.68, 18.04], [-8.24, 5.52, 18.1], [-5.42, 1.84, 18.47], [-6.89, 4.02, 19.1], [-6.85, 7.03, 19.19], [-9.53, 3.97, 19.6], [-9.52, 7.03, 19.58], [-8.09, 1.84, 20.21], [-5.6, 5.51, 20.55], [-7.98, 0.01, 20.7], [-7.97, 3.66, 20.65], [-10.38, 1.86, 20.66], [-7.93, 5.49, 21.12], [-6.39, 3.4, 21.57], [-6.51, 0.21, 21.91], [-9.07, 3.33, 22.38], [-9.08, 0.42, 22.17], [-10.55, 5.6, 22.96], [-7.73, 1.81, 23.57], [-10.54, 0.09, 23.14], [-0.12, 3.65, 23.34], [-8.26, 5.46, 23.33], [-5.31, 1.85, 23.45], [-6.84, 3.89, 24.11], [-9.47, 0.22, 24.69], [-3.54, 3.02, 46.76], [-6.2, 3.05, 46.8], [-5.36, 5.6, 47.13], [-3.54, 6.65, 44.61], [-2.65, 1.76, 44.55], [-1.77, 4.26, 44.57], [-3.54, 2.97, 42.28], [-2.66, 5.45, 42.28], [-5.32, 5.49, 42.28], [-7.08, 4.2, 39.98], [-2.66, 1.77, 39.98], [-1.78, 4.27, 39.98], [-3.54, 2.97, 37.69], [-2.66, 5.45, 37.69], [-5.32, 5.49, 37.69], [-3.54, 6.65, 35.39], [-2.66, 1.77, 35.39], [-5.32, 1.81, 35.39], [-3.54, 2.97, 33.1], [-6.19, 3.0, 33.1], [-5.32, 5.49, 33.1], [-3.55, 6.65, 30.82], [-2.64, 1.77, 30.84], [-1.76, 4.26, 30.83], [-3.55, 3.02, 28.61], [-2.68, 5.46, 28.59], [-5.35, 5.54, 28.45], [-3.57, 6.79, 26.23], [-2.61, 1.85, 26.49], [-1.79, 4.36, 26.17], [-7.08, 0.57, 46.76], [-9.74, 0.59, 46.8], [-8.9, 3.15, 47.13], [-7.08, 4.2, 44.61], [-6.19, 6.67, 44.55], [-5.31, 1.81, 44.57], [-7.08, 0.52, 42.28], [-6.19, 3.0, 42.28], [-8.86, 3.04, 42.28], [-10.62, 1.75, 39.98], [-6.19, 6.68, 39.98], [-5.32, 1.81, 39.98], [-7.08, 0.52, 37.69], [-6.19, 3.0, 37.69], [-8.86, 3.04, 37.69], [-7.08, 4.2, 35.39], [-6.19, 6.68, 35.39], [-8.86, 6.72, 35.39], [-7.08, 0.52, 33.1], [-9.73, 0.54, 33.1], [-8.86, 3.04, 33.1], [-7.09, 4.21, 30.82], [-6.2, 6.68, 30.8], [-5.32, 1.81, 30.84], [-7.04, 0.56, 28.49], [-6.2, 3.04, 28.62], [-8.87, 3.02, 28.42], [-6.95, 4.17, 26.12], [-6.21, 6.75, 26.03], [-5.29, 1.89, 26.31], [-0.0, 5.47, 46.76], [-2.66, 5.5, 46.8], [-1.82, 0.7, 47.13], [-0.0, 1.75, 44.61], [-9.73, 4.22, 44.55], [-8.85, 6.71, 44.57], [-10.62, 5.43, 42.28], [-9.73, 0.54, 42.28], [-1.78, 0.59, 42.28], [-3.54, 6.65, 39.98], [-9.73, 4.22, 39.98], [-8.86, 6.72, 39.98], [-10.62, 5.43, 37.69], [-9.73, 0.54, 37.69], [-1.78, 0.59, 37.69], [-10.62, 1.75, 35.39], [-9.73, 4.22, 35.39], [-1.78, 4.27, 35.39], [-10.62, 5.43, 33.1], [-2.66, 5.45, 33.1], [-1.78, 0.59, 33.1], [-10.58, 1.74, 30.78], [-9.73, 4.21, 30.78], [-8.86, 6.71, 30.78], [-0.03, 5.35, 28.45], [-9.71, 0.51, 28.46], [-1.72, 0.56, 28.58], [-10.62, 1.63, 25.9], [-9.64, 4.0, 25.97], [-8.78, 6.48, 26.4]], "relaxed_positions_A": [[-1.92, 0.11, 6.63], [-3.6, 3.61, 6.72], [-5.16, 5.62, 7.23], [-2.55, 1.98, 7.62], [-5.67, 7.31, 7.66], [-5.12, 3.79, 7.7], [-2.85, 5.64, 7.56], [-0.11, 1.83, 7.83], [-1.51, 3.99, 8.59], [-1.44, 6.95, 9.02], [-4.22, 3.94, 9.29], [-4.11, 7.13, 9.05], [-2.74, 1.86, 9.85], [-0.21, 5.53, 10.22], [-2.65, 7.35, 10.29], [-2.65, 3.69, 10.29], [-5.06, 1.82, 10.27], [-2.56, 5.5, 10.74], [-1.08, 3.36, 11.31], [-1.12, 0.36, 11.41], [-3.74, 3.34, 11.82], [-3.79, 0.32, 11.76], [-5.2, 5.52, 12.44], [-2.38, 1.84, 12.81], [-5.31, 0.0, 12.87], [-5.31, 3.68, 12.87], [-2.93, 5.52, 12.93], [-0.11, 1.84, 13.3], [-1.56, 4.0, 13.94], [-1.56, 7.04, 13.94], [-4.21, 4.0, 14.39], [-4.21, 7.04, 14.39], [-2.77, 1.84, 15.02], [-0.28, 5.52, 15.39], [-2.65, 0.0, 15.45], [-2.65, 3.68, 15.45], [-5.03, 1.84, 15.51], [-2.54, 5.52, 15.88], [-1.1, 3.36, 16.52], [-1.1, 0.32, 16.52], [-3.75, 3.36, 16.97], [-3.75, 0.32, 16.97], [-5.2, 5.52, 17.61], [-2.38, 1.84, 17.98], [-5.31, 0.0, 18.04], [-5.31, 3.68, 18.04], [-2.93, 5.52, 18.1], [-0.11, 1.84, 18.47], [-1.56, 3.98, 19.09], [-1.55, 7.05, 19.12], [-4.2, 4.01, 19.55], [-4.22, 7.04, 19.58], [-2.79, 1.83, 20.21], [-0.23, 5.51, 20.59], [-2.64, 0.01, 20.63], [-2.65, 3.65, 20.61], [-5.09, 1.74, 20.73], [-2.49, 5.52, 20.99], [-1.07, 3.38, 21.68], [-1.13, 0.33, 21.79], [-3.73, 3.35, 22.19], [-3.73, 0.28, 22.2], [-5.11, 5.45, 22.69], [-2.46, 1.88, 23.34], [-5.32, 7.32, 23.18], [-5.4, 3.62, 22.95], [-2.92, 5.54, 23.12], [-0.24, 1.88, 23.81], [-1.71, 4.03, 24.09], [-1.82, 7.11, 24.43], [-7.22, 0.11, 6.63], [-8.91, 3.61, 6.72], [-10.47, 5.62, 7.23], [-7.86, 1.98, 7.62], [-0.36, 7.31, 7.66], [-10.42, 3.79, 7.7], [-8.16, 5.64, 7.56], [-5.42, 1.83, 7.83], [-6.82, 3.99, 8.59], [-6.75, 6.95, 9.02], [-9.53, 3.94, 9.29], [-9.42, 7.13, 9.05], [-8.05, 1.86, 9.85], [-5.52, 5.53, 10.22], [-7.96, 7.35, 10.29], [-7.95, 3.69, 10.29], [-10.36, 1.82, 10.27], [-7.87, 5.5, 10.74], [-6.38, 3.36, 11.31], [-6.43, 0.36, 11.41], [-9.05, 3.34, 11.82], [-9.1, 0.32, 11.76], [-10.51, 5.52, 12.44], [-7.69, 1.84, 12.81], [0.0, 0.0, 12.87], [0.0, 3.68, 12.87], [-8.24, 5.52, 12.93], [-5.42, 1.84, 13.3], [-6.86, 4.0, 13.94], [-6.86, 7.04, 13.94], [-9.52, 4.0, 14.39], [-9.52, 7.04, 14.39], [-8.07, 1.84, 15.02], [-5.58, 5.52, 15.39], [-7.96, 0.0, 15.45], [-7.96, 3.68, 15.45], [-10.34, 1.84, 15.51], [-7.85, 5.52, 15.88], [-6.41, 3.36, 16.52], [-6.41, 0.32, 16.52], [-9.06, 3.36, 16.97], [-9.06, 0.32, 16.97], [-10.51, 5.52, 17.61], [-7.69, 1.84, 17.98], [0.0, 0.0, 18.04], [0.0, 3.68, 18.04], [-8.24, 5.52, 18.1], [-5.42, 1.84, 18.47], [-6.91, 4.01, 19.03], [-6.88, 7.05, 19.11], [-9.55, 3.96, 19.58], [-9.54, 7.05, 19.56], [-8.09, 1.83, 20.2], [-5.66, 5.5, 20.49], [-8.01, 0.0, 20.65], [-7.99, 3.65, 20.6], [-10.37, 1.83, 20.68], [-8.0, 5.49, 21.01], [-6.38, 3.45, 21.45], [-6.49, 0.07, 21.72], [-9.06, 3.37, 22.27], [-9.11, 0.39, 22.14], [-10.46, 5.57, 22.9], [-7.85, 1.88, 23.46], [-10.63, 0.04, 23.27], [-0.08, 3.73, 23.26], [-8.21, 5.52, 23.25], [-5.57, 1.8, 23.2], [-6.82, 3.92, 24.0], [-9.29, 0.22, 24.64], [-3.02, 3.08, 46.64], [-5.68, 3.11, 46.68], [-4.84, 5.67, 47.01], [-3.02, 6.72, 44.49], [-2.13, 1.83, 44.43], [-1.25, 4.32, 44.44], [-3.02, 3.04, 42.16], [-2.13, 5.51, 42.16], [-4.8, 5.56, 42.16], [-6.56, 4.26, 39.86], [-2.13, 1.83, 39.86], [-1.26, 4.33, 39.86], [-3.02, 3.04, 37.56], [-2.13, 5.51, 37.56], [-4.8, 5.56, 37.56], [-3.02, 6.72, 35.27], [-2.13, 1.83, 35.27], [-4.8, 1.88, 35.27], [-3.02, 3.04, 32.97], [-5.67, 3.06, 32.97], [-4.8, 5.56, 32.97], [-3.03, 6.7, 30.67], [-2.13, 1.82, 30.72], [-1.25, 4.32, 30.69], [-3.04, 3.05, 28.49], [-2.16, 5.53, 28.38], [-4.83, 5.6, 28.28], [-2.94, 6.87, 26.11], [-2.14, 1.88, 26.44], [-1.19, 4.26, 26.17], [-6.56, 0.63, 46.64], [-9.22, 0.66, 46.68], [-8.38, 3.21, 47.01], [-6.56, 4.26, 44.49], [-5.67, 6.73, 44.43], [-4.79, 1.87, 44.44], [-6.56, 0.58, 42.16], [-5.67, 3.06, 42.16], [-8.34, 3.1, 42.16], [-10.09, 1.81, 39.86], [-5.67, 6.74, 39.86], [-4.8, 1.88, 39.86], [-6.56, 0.58, 37.56], [-5.67, 3.06, 37.56], [-8.34, 3.1, 37.56], [-6.56, 4.26, 35.27], [-5.67, 6.74, 35.27], [-8.34, 6.78, 35.27], [-6.56, 0.58, 32.97], [-9.21, 0.61, 32.97], [-8.34, 3.1, 32.97], [-6.56, 4.28, 30.68], [-5.67, 6.75, 30.65], [-4.81, 1.88, 30.71], [-6.48, 0.64, 28.31], [-5.67, 3.1, 28.45], [-8.34, 3.08, 28.34], [-6.5, 4.23, 25.98], [-5.6, 6.76, 25.73], [-4.77, 2.0, 26.03], [0.52, 5.54, 46.64], [-2.14, 5.56, 46.68], [-1.3, 0.76, 47.01], [0.52, 1.81, 44.49], [-9.21, 4.28, 44.43], [-8.33, 6.78, 44.44], [-10.09, 5.49, 42.16], [-9.21, 0.61, 42.16], [-1.26, 0.65, 42.16], [-3.02, 6.72, 39.86], [-9.21, 4.29, 39.86], [-8.34, 6.78, 39.86], [-10.09, 5.49, 37.56], [-9.21, 0.61, 37.56], [-1.26, 0.65, 37.56], [-10.09, 1.81, 35.27], [-9.21, 4.29, 35.27], [-1.26, 4.33, 35.27], [-10.09, 5.49, 32.97], [-2.13, 5.51, 32.97], [-1.26, 0.65, 32.97], [-10.06, 1.81, 30.68], [-9.21, 4.28, 30.67], [-8.32, 6.78, 30.67], [0.53, 5.46, 28.36], [-9.15, 0.56, 28.36], [-1.17, 0.61, 28.5], [-10.14, 1.72, 25.91], [-9.2, 4.12, 26.01], [-8.21, 6.59, 26.29]], "largest_force_eV_per_A": 0.047}, "notes_on_the_results": {"warnings": ["YAlO₃'s bare levels, and so the dipole, are those of its partly filled plane, and may be far from a real surface's. So may the line-up, where the crystals hardly bond.", "In the slab of HfPdSn, the elements' potentials have shifted from the bulk's by amounts that differ by 0.31 eV, and their mean places its edges.", "Alone, the slab of HfPdSn has states deep in its gap, as a face that isn't fully reconstructed does. Its bare levels, the dipole and the work may therefore be far from a real surface's, and so may the line-up where the crystals hardly bond.", "The joined cell has next to no gap in r²SCAN, so the offsets depend on how the states there are filled.", "The joined cell has rearranged, moving an atom of O in YAlO₃ by 2.4 Å, and another search could end elsewhere."]}, "run_times": ["structure search with the learned potential PET-MAD and D3 (230 atoms): 960 s on 16 vCPUs (AMD EPYC).", "r²SCAN+rVV10 potentials and edges of a bulk crystal in our DFT code, 2 runs (3 to 20 atoms): 11 to 12 s each on 16 vCPUs (AMD EPYC, Intel Xeon).", "HSE06 band edges of a bulk crystal in our DFT code, 2 runs (3 to 20 atoms): 8 s each on 16 vCPUs (AMD EPYC).", "r²SCAN+rVV10 relaxation of a slab in our DFT code, 5 runs (90 to 230 atoms): 93 to 2,729 s each on 16 vCPUs (AMD EPYC, Intel Xeon).", "r²SCAN+rVV10 single point of a slab in our DFT code, 5 runs (90 to 230 atoms): 75 to 1,017 s each on 16 vCPUs (Intel Xeon)."]}